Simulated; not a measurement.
{"formula": "MgPt3(SO4)6", "space_group": "R3", "property": "magnetic ground state among collinear orders", "method": {"name": "r²SCAN", "program": "dft", "known_error": "On insulators without a U in our tests, it told rightly whether a magnet has a net moment or is an antiferromagnet in 124 of 135, missed measured ordered moments by 0.4 μB on average, and gave an order to 9 of 22 that really have none. Its competing phases and elements may have used any of our builds. Put on one zero, their energies agreed within 0.13 meV per atom in nine of ten, but about one magnetic run in fifty ended in another state."}, "notes": ["The moments are spins alone, and a site's is that within a sphere whose radius is about 0.4 of its atom's shortest bond.", "A label such as Pt3 counts that element's sites, in the structure's order.", "The values with spin–orbit coupling rest on a further run, with no atom moved and the spins started along c. All the others leave it out.", "With spin–orbit coupling a gap in r²SCAN is usually too narrow, so it needn't be nearer the real one than the gap without.", "The magnetic orders were compared without spin–orbit coupling, which is strong on Pt, and can change which is lowest."], "caution": "Some of these results are doubtful; see the notes after them.", "values": {"magnetic_order": "ferromagnetic", "kind_of_order_is_decided_in_this_method": false, "net_moment_μB_per_formula_unit": 2.0, "magnetisation_T": 0.053, "site_moments_μB": {"Pt3": 1.29, "O5": 0.04, "O6": 0.05}, "with_spin_orbit": {"sizes_of_spin_moments_μB": {"Pt": {"from": 0.01, "to": 1.23}}, "net_spin_moment_μB_per_formula_unit": 1.92}, "without_it_on_the_same_k_points": {"sizes_of_spin_moments_μB": {"Pt": {"from": 0.0, "to": 1.29}}, "net_spin_moment_μB_per_formula_unit": 2.0}, "list_of_orders": [{"order": "spins opposed in 2/3 of the Pt3–Pt3 pairs at 8.15 Å and 2/3 at 8.96 Å", "energy_meV_per_magnetic_atom": 0.0}, {"order": "parallel spins", "energy_meV_per_magnetic_atom": 0}, {"order": "spins opposed in 2/3 of the Pt3–Pt3 pairs at 8.15 Å and 1/3 at 8.96 Å", "energy_meV_per_magnetic_atom": 0.1}, {"order": "spins opposed in none of the Pt3–Pt3 pairs at 8.15 Å and all at 8.96 Å", "energy_meV_per_magnetic_atom": 0.1}]}, "structure": {"cell": {"a": 8.155, "c": 22.857}, "sites": [["Mg", "3a", 0, 0, 0.0006], ["Pt", "3a", 0, 0, 0.2002], ["Pt", "3a", 0, 0, 0.5154], ["Pt", "3a", 0, 0, 0.7141], ["S", "9b", 0.0312, 0.3636, 0.2716], ["S", "9b", 0.0318, 0.653, 0.7766], ["O", "9b", 0.0285, 0.8113, 0.056], ["O", "9b", 0.059, 0.2196, 0.9413], ["O", "9b", 0.1006, 0.2416, 0.5611], ["O", "9b", 0.1013, 0.5342, 0.9184], ["O", "9b", 0.1204, 0.433, 0.328], ["O", "9b", 0.1596, 0.7335, 0.4396], ["O", "9b", 0.1837, 0.7585, 0.8229], ["O", "9b", 0.2143, 0.7799, 0.1296]], "relaxed_in": "r²SCAN", "starting_structure": "a guess, made by putting other elements into another crystal's structure, and relaxing or resizing it with learned potentials"}, "ground_state": {"method": "r²SCAN", "program": "dft", "energy_above_hull_meV_per_atom": 16}, "notes_on_the_results": {"notes": ["By their coarse meshes of k-points, the list's energies can be several meV off.", "The magnetic order is undecided, since the lowest states are too close to rank with confidence. One of them has opposed spins and no net moment, and the values are for another. The spins lie 8.2 Å or more apart and hardly couple, so they would be paramagnetic at all but the lowest temperatures.", "This is the lowest state found from five collinear starts. The list's distances and energies, per magnetic atom, are from rougher runs with fewer k-points, on the structure relaxed from parallel spins. With the full k-points, and relaxed only where that promised a gain, the best other state lies within 0.1 meV per magnetic atom of it. The list leaves out the state without moments, which lies at +990. The atoms that count as magnetic here are 1/3 of the Pt.", "Other spin states of Pt were relaxed from the one that is given, of a net 2 μB per Pt, with any net moment held. They kept its symmetry, so another distortion could lower them. The state without spin polarisation lies 855 meV per Pt higher, and has no gap, so it may well need such a distortion.", "Without a U, the gap in r²SCAN of a compound with moments on an open d shell can be several times too narrow."]}}